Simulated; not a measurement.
{"series": "Adsorption of the compounds MF4 on bare monoclinic ZrO₂(-111)", "what_changes": "the central atom M", "about": "These values are gathered from the members' own records, and the series may have further members that aren't given here. A pair of members is compared in the methods that have both. The methods disagree on it if two put it in opposite orders, each by more than any stated margin, and it's otherwise too close to tell if one is within that margin. Signs are counted likewise. A percentage is null where the mean size is within the margin. Agreement between methods doesn't show that they're right.", "quantities": [{"quantity": "adsorption energy, in eV", "methods_and_checks": ["Plane-wave PAW DFT, with one adsorbate in a periodic slab's cell. A learned potential proposed the poses, r²SCAN+rVV10 relaxed the best, and the other functionals took its lowest structure, which they relaxed again on metals and left as it was elsewhere, so another form may be lower in them. Each value is for the lowest structure found in which the adsorbate stays whole, counted from the clean slab and the free adsorbate, and is negative for binding. A member that reacted in every start, or in effect in its lowest structure, is missing. Reactions weren't searched for and no barrier was calculated, so a member with no remark on a lower product may be only metastable too. Members can also differ in their cell, as each one's coverage shows, and unlike surfaces in their slab's thickness and in how fully they're ended."], "members": [{"member": "CF4", "note": "0.8 per nm²; F bonded to the surface's Zr at 2.67 Å; its class is unchecked against measurements", "r²SCAN+rVV10": -0.42, "rev-vdW-DF2": -0.26, "RPBE-D3": -0.13, "HSE06-D3": -0.29, "ωB97M-V": -0.41}, {"member": "SiF4", "note": "0.8 per nm²; Si bonded to the surface's O at 1.64 Å; the search also met a lower product of a reaction, at -2.36 eV in r²SCAN+rVV10; its class is unchecked against measurements", "r²SCAN+rVV10": -2.0, "rev-vdW-DF2": -1.58, "RPBE-D3": -1.22, "HSE06-D3": -1.97, "ωB97M-V": -2.09}, {"member": "SF4", "note": "0.8 per nm²; F bonded to the surface's Zr at 2.19 Å; the search also met a lower product of a reaction, at -3.04 eV in r²SCAN+rVV10; its class is unchecked against measurements", "r²SCAN+rVV10": -0.93, "rev-vdW-DF2": -0.78, "RPBE-D3": -0.45, "HSE06-D3": -0.76, "ωB97M-V": -0.82}, {"member": "TiF4", "note": "0.8 per nm²; Ti bonded to the surface's O at 1.82 Å; its class is unchecked against measurements", "r²SCAN+rVV10": -2.97, "rev-vdW-DF2": -2.35, "RPBE-D3": -1.7, "HSE06-D3": -2.94, "ωB97M-V": -3.01}], "agreement": {"margin": 0.05, "all methods": {"on_each_member's_sign": {"agree": 4, "disagree": 0}, "on_each_pair's_order": {"agree": 6, "disagree": 0}}, "rev-vdW-DF2 against r²SCAN+rVV10": {"on_each_member's_sign": {"agree": 4, "disagree": 0}, "on_each_pair's_order": {"agree": 6, "disagree": 0}, "mean_difference": 0.338, "mean_absolute_difference_as_percent_of_the_mean_size": 21.4, "mean_absolute_difference_in_changes_between_members_as_percent_of_their_mean_size": 19.2}, "RPBE-D3 against r²SCAN+rVV10": {"on_each_member's_sign": {"agree": 4, "disagree": 0}, "on_each_pair's_order": {"agree": 6, "disagree": 0}, "mean_difference": 0.705, "mean_absolute_difference_as_percent_of_the_mean_size": 44.6, "mean_absolute_difference_in_changes_between_members_as_percent_of_their_mean_size": 37.2}, "HSE06-D3 against r²SCAN+rVV10": {"on_each_member's_sign": {"agree": 4, "disagree": 0}, "on_each_pair's_order": {"agree": 6, "disagree": 0}, "mean_difference": 0.09, "mean_absolute_difference_as_percent_of_the_mean_size": 5.7, "mean_absolute_difference_in_changes_between_members_as_percent_of_their_mean_size": 6.0}, "ωB97M-V against r²SCAN+rVV10": {"on_each_member's_sign": {"agree": 4, "disagree": 0}, "on_each_pair's_order": {"agree": 6, "disagree": 0}, "mean_difference": -0.0025, "mean_absolute_difference_as_percent_of_the_mean_size": 4.0, "mean_absolute_difference_in_changes_between_members_as_percent_of_their_mean_size": 7.5}}}]}